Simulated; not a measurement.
{"material": "Fm-3m DyH₂(111) on P6₃/m Si₃N₄(0001)", "family": "metals on semiconductors and insulators", "design": {"substrate": "Si3N4", "film": "DyH2", "fit": 1}, "method": "One abrupt interface between two stoichiometric slabs in vacuum, at 0 K, with the film strained to the substrate. Indices are on the axes of each space group's standard setting. Each crystal was relaxed beforehand in r²SCAN+rVV10 in VASP. The learned potential PET-MAD ranked its faces and endings, and with D3 chose the arrangement, and but for magnetic metals and some other magnets set the film's thinning and inner displacements and each slab's far face, which DFT holds as they are. r²SCAN+rVV10 in our DFT code (PAW, 480 eV, dipole correction) relaxed up to 6 Å on each side of the interface, and the same atoms of each slab alone, for up to three pairs of endings. The values are those of the pair with the highest work of separation less the cost of its two cuts, which is the potential's less what the bare slabs gain in DFT. Band edges are those of the unstrained bulk crystals in HSE06, plus any spin–orbit shift from r²SCAN in VASP, lined up by the atoms' potentials in each slab's middle, and followed to the interface along any field there.", "check_against_measurements": {"summary": "The barriers were compared with published measurements on 249 pairs, whatever face was measured and with a pair's two barriers related by its measured gap, and were 0.45 eV off for electrons and 0.53 for holes (root mean square), with the largest misses on wide gaps. Their differences between two substrates under one metal beat predicting none, though for electrons only narrowly without the gaps of over 5 eV, but those between two metals on one substrate didn't: they were 0.44 eV off against 0.38, though 70% of those measured at 0.2 eV or more had the right sign. The works were compared with those of 62 pairs, mostly from liquid drops on ceramics or glass and then raised by 28% (the median by which the solid metals' calculated surface energies exceed their liquids' measured surface tensions), and were 0.76 J/m² too high on average, most of all on nitrides, SiC and diamond, and their differences were worse than predicting none (1.04 against 0.54 J/m²). The dipole is unchecked. Where two metals' barriers were calculated to differ by 0.65 eV or more, the measured difference was typically a third of that, so a ranking of metals is the calculation's, and may not hold in real contacts. The 25 electron barriers that were calculated at 0.6 eV or less, with 1.5 eV or more for holes, were 0.5 eV too low on average. About a fifth of the library was added after this comparison: most of its magnets, ordered alloys and semimetals, every crystal of over 24 atoms, and those with Pr, Nd or a noble gas. Eleven electron barriers with those metals, seven of them Cr's, were then 0.77 eV off, or 0.43 without Cr on BN, which was 2.2 eV too low. Three more were stopped unfinished.", "properties": {"electron barrier": {"bar": "missed, with an error in a change of substrate of 0.63 eV, against a bar of 0.40 and 1.31 for predicting no change", "least_change_taken_as_resolved": "0.65 eV"}, "hole barrier": {"bar": "missed, with an error in a change of substrate of 0.80 eV, against a bar of 0.40 and 1.71 for predicting no change", "least_change_taken_as_resolved": "0.8 eV"}}, "failed": {"a barrier's change between two metals on one substrate": "an error of 0.44 eV, against a bar of 0.40 and 0.38 for predicting no change", "work of separation": "an error in a change of 1.04 J/m², against a bar of 0.45 and 0.54 for predicting no change"}}, "known_limit": "Against measurements of liquid metals on crystals with a gap, this method's works of separation did worse than predicting no change. They are those of ideal, clean faces, and can be many times the measured ones, above all on diamond, SiC and nitrides. Where our DFT code holds a lanthanide's 4f shell in the core, it uses pslibrary's PAW files with an added f projector. That projector was set by agreement with VASP, so a repeat in VASP isn't wholly independent.", "warnings": ["The 4f electrons of Dy are held in the core, as for a trivalent atom, by pslibrary's PAW files with an added f projector that was set by agreement with VASP.", "Nothing tests how far the two crystals would react in time, or whether this interface could be grown. Other faces, endings or oxygen contents can give very different values."], "caution": "Some of these results are doubtful; see the notes after them.", "substrate": {"formula": "Si3N4", "space_group": "P6_3/m", "lattice_lengths_A": [7.597, 7.597, 2.903], "face": "(0001)", "cells_in_the_ending": 1, "outer_planes_before_relaxing": "Si₃N₄, Si₃N₄ at 1.5 Å, Si₃N₄ at 2.9 Å", "on_the_relaxed_bare_face": "each element's outermost atom lies at a depth of 0.0 Å for N and 0.5 Å for Si", "hse06_gap_eV": 5.79, "r2scan_rvv10_gap_without_spin_orbit_coupling_eV": 4.97, "spin_orbit_coupling_included": false, "bare_ionisation_energy_eV": 6.82, "bare_electron_affinity_eV": 1.03}, "film": {"formula": "DyH2", "space_group": "Fm-3m", "lattice_lengths_A": [5.168, 5.168, 5.168], "face": "(111)", "cells_in_the_ending": 1, "outer_planes_before_relaxing": "H, Dy at 0.7 Å, H at 1.5 Å, H at 3.0 Å", "on_the_relaxed_bare_face": "each element's outermost atom lies at a depth of 0.0 Å for H and 0.9 Å for Dy", "note": "The lattice lengths are the unstrained crystal's, and the bare levels the strained film's.", "bare_work_function_eV": 2.86}, "fit": "4 cells of DyH₂(111) on 1 of Si₃N₄(0001), with [1-10] along [11-20], in 50.0 Å² and 139 atoms; the film is strained by +3.9% and +3.9% in the plane and −1.0% along its normal", "values": {"electron_barrier_eV": 4.24, "hole_barrier_eV": 1.55, "work_of_separation_J_per_m2": 3.09, "shortest_distance_across_A": 1.54, "interface_dipole_eV": -2.41}, "standard_errors": {}, "definitions": {"electron_barrier_eV": "The substrate's conduction edge less the Fermi level.", "hole_barrier_eV": "The Fermi level less the substrate's valence edge.", "work_of_separation_J_per_m2": "The energy to part the interface into two relaxed slabs, with the film still strained.", "shortest_distance_across_A": "The shortest distance between an atom of the substrate and one of the film.", "interface_dipole_eV": "How far joining raises the film's levels against the substrate's, from where a common vacuum level puts them."}, "search": ["the learned potential PET-MAD, with D3's dispersion, relaxed 32 placings, and has a work of separation of 2.93 J/m² for this one", "Si₃N₄ ends, before relaxing and in one cell of its face, in Si₃N₄, Si₃N₄ at 1.5 Å, Si₃N₄ at 2.9 Å", "DyH₂ ends, before relaxing and in one cell of its face, in H, Dy at 0.7 Å, H at 1.5 Å, H at 3.0 Å", "the potential has no spin, and was given Y in place of Dy"], "other_endings": [], "bonding": "shortest distance across 1.54 Å (H–Si, the film's atom first); contacts within 1.17 times their covalent radii and 0.7 Å of both atoms' shortest: H–Si 2.0 per nm² at 1.54 Å, Dy–N 8.0 per nm² at 2.21–2.35 Å, Dy–Si 4.0 per nm² at 2.91–2.99 Å", "structure": {"cell_A": [[7.597, 0.0, 0.0], [-3.799, 6.579, 0.0], [0.0, 0.0, 43.2]], "symbols": "Si Si Si N N N N Si Si Si N N N N Si Si Si N N N N Si Si Si N N N N Si Si Si N N N N Si Si Si N N N N Si Si Si N N N N Si Si Si N N N N Si Si Si N N N N Si Si Si N N N N Si Si Si N N N N Si Si Si N N N N Si Si Si N N N N H Dy H H Dy H H Dy H H Dy H H Dy H H Dy H H Dy H H Dy H H Dy H H Dy H H Dy H H Dy H H Dy H H Dy H H Dy H H Dy H", "substrate_atoms": 91, "positions_from_the_learned_potential_A": [[0.04, 2.71, 7.27], [-1.48, 5.19, 7.27], [1.43, 5.27, 7.26], [-0.0, 4.39, 6.8], [1.41, 1.93, 7.0], [4.76, 4.4, 7.0], [5.22, 0.26, 6.99], [3.98, 3.91, 8.4], [5.19, 1.18, 8.4], [2.23, 1.5, 8.4], [3.8, 2.19, 8.46], [2.34, 4.55, 8.5], [-1.04, 2.27, 8.5], [-1.32, 6.34, 8.5], [-0.19, 2.65, 9.97], [-1.41, 5.41, 9.97], [1.59, 5.1, 9.97], [-0.0, 4.39, 9.92], [1.38, 1.91, 9.92], [4.76, 4.43, 9.92], [5.25, 0.24, 9.92], [4.01, 3.91, 11.38], [5.18, 1.16, 11.38], [2.21, 1.52, 11.38], [3.8, 2.19, 11.39], [2.42, 4.6, 11.4], [-1.02, 2.19, 11.4], [-1.39, 6.37, 11.4], [-0.22, 2.67, 12.84], [-1.38, 5.43, 12.84], [1.59, 5.06, 12.84], [-0.0, 4.39, 12.84], [1.37, 1.97, 12.84], [4.82, 4.41, 12.84], [5.2, 0.2, 12.84], [4.01, 3.91, 14.29], [5.18, 1.15, 14.29], [2.21, 1.52, 14.29], [3.8, 2.19, 14.29], [2.43, 4.61, 14.29], [-1.02, 2.17, 14.29], [-1.41, 6.38, 14.29], [-0.22, 2.67, 15.74], [-1.38, 5.43, 15.74], [1.59, 5.06, 15.74], [-0.0, 4.39, 15.74], [1.37, 1.97, 15.74], [4.82, 4.41, 15.74], [5.2, 0.2, 15.74], [4.01, 3.91, 17.19], [5.18, 1.15, 17.19], [2.21, 1.52, 17.19], [3.8, 2.19, 17.19], [2.43, 4.61, 17.19], [-1.02, 2.17, 17.19], [-1.41, 6.38, 17.19], [-0.22, 2.67, 18.64], [-1.38, 5.43, 18.64], [1.59, 5.06, 18.64], [-0.0, 4.39, 18.64], [1.37, 1.97, 18.64], [4.82, 4.41, 18.64], [5.2, 0.2, 18.64], [4.0, 3.91, 20.1], [5.17, 1.16, 20.09], [2.21, 1.51, 20.1], [3.8, 2.2, 20.1], [2.42, 4.61, 20.09], [-1.02, 2.17, 20.08], [-1.41, 6.37, 20.09], [-0.19, 2.68, 21.5], [-1.39, 5.41, 21.54], [1.59, 5.08, 21.54], [0.0, 4.39, 21.55], [1.38, 1.96, 21.55], [4.8, 4.4, 21.55], [5.21, 0.22, 21.54], [3.99, 3.91, 23.03], [5.17, 1.18, 23.0], [2.22, 1.5, 23.03], [3.79, 2.2, 23.05], [2.4, 4.61, 22.99], [-1.03, 2.22, 22.94], [-1.38, 6.36, 22.98], [-0.11, 2.68, 24.29], [-1.46, 5.45, 24.46], [1.66, 5.15, 24.47], [0.01, 4.39, 24.53], [1.35, 1.89, 24.46], [4.77, 4.41, 24.47], [5.26, 0.27, 24.43], [5.61, 3.28, 36.4], [3.71, 4.37, 35.5], [3.71, 2.18, 34.89], [3.71, 4.37, 33.32], [3.71, 2.18, 32.58], [5.61, 3.28, 31.87], [3.71, 2.18, 30.33], [5.62, 3.26, 29.64], [3.73, 4.3, 28.86], [5.74, 3.16, 27.38], [3.8, 4.38, 26.52], [3.76, 2.23, 26.29], [1.82, 3.28, 36.4], [-0.09, 4.37, 35.5], [-0.09, 2.18, 34.89], [-0.09, 4.37, 33.32], [-0.09, 2.18, 32.58], [1.81, 3.28, 31.87], [-0.07, 2.14, 30.31], [1.83, 3.26, 29.63], [-0.09, 4.37, 29.07], [1.72, 3.22, 27.35], [-0.05, 4.58, 26.89], [-0.8, 2.37, 25.61], [3.72, 6.57, 36.4], [5.61, 1.08, 35.5], [1.81, 5.47, 34.89], [5.61, 1.08, 33.32], [1.81, 5.47, 32.58], [3.71, 6.57, 31.87], [1.84, 5.48, 30.35], [3.72, 6.55, 29.56], [5.6, 1.11, 28.92], [-0.07, 0.26, 27.2], [5.51, 0.94, 26.55], [1.85, 5.54, 27.72], [-0.08, 6.57, 36.4], [1.81, 1.08, 35.5], [-1.99, 5.47, 34.89], [1.81, 1.08, 33.32], [-1.98, 5.47, 32.58], [-0.09, 6.57, 31.87], [-2.0, 5.48, 30.34], [3.72, 0.02, 29.69], [1.83, 1.11, 28.88], [3.7, 0.1, 27.44], [1.93, 1.07, 26.53], [-2.02, 5.52, 27.6]], "relaxed_positions_A": [[0.04, 2.71, 7.27], [-1.48, 5.19, 7.27], [1.43, 5.27, 7.26], [-0.0, 4.39, 6.8], [1.41, 1.93, 7.0], [4.76, 4.4, 7.0], [5.22, 0.26, 6.99], [3.98, 3.91, 8.4], [5.19, 1.18, 8.4], [2.23, 1.5, 8.4], [3.8, 2.19, 8.46], [2.34, 4.55, 8.5], [-1.04, 2.27, 8.5], [-1.32, 6.34, 8.5], [-0.19, 2.65, 9.97], [-1.41, 5.41, 9.97], [1.59, 5.1, 9.97], [-0.0, 4.39, 9.92], [1.38, 1.91, 9.92], [4.76, 4.43, 9.92], [5.25, 0.24, 9.92], [4.01, 3.91, 11.38], [5.18, 1.16, 11.38], [2.21, 1.52, 11.38], [3.8, 2.19, 11.39], [2.42, 4.6, 11.4], [-1.02, 2.19, 11.4], [-1.39, 6.37, 11.4], [-0.22, 2.67, 12.84], [-1.38, 5.43, 12.84], [1.59, 5.06, 12.84], [0.0, 4.39, 12.84], [1.37, 1.97, 12.84], [4.82, 4.41, 12.84], [5.2, 0.2, 12.84], [4.01, 3.91, 14.29], [5.18, 1.15, 14.29], [2.21, 1.52, 14.29], [3.8, 2.19, 14.29], [2.43, 4.61, 14.29], [-1.02, 2.17, 14.29], [-1.41, 6.38, 14.29], [-0.22, 2.67, 15.74], [-1.38, 5.43, 15.74], [1.59, 5.06, 15.74], [0.0, 4.39, 15.74], [1.37, 1.97, 15.74], [4.82, 4.41, 15.74], [5.2, 0.2, 15.74], [4.01, 3.91, 17.19], [5.18, 1.15, 17.19], [2.21, 1.52, 17.19], [3.8, 2.19, 17.19], [2.43, 4.61, 17.19], [-1.02, 2.17, 17.19], [-1.41, 6.38, 17.19], [-0.22, 2.67, 18.64], [-1.38, 5.43, 18.64], [1.59, 5.06, 18.64], [0.0, 4.39, 18.64], [1.37, 1.97, 18.64], [4.82, 4.41, 18.64], [5.2, 0.2, 18.64], [4.01, 3.91, 20.1], [5.17, 1.15, 20.1], [2.21, 1.52, 20.1], [3.79, 2.2, 20.1], [2.42, 4.62, 20.1], [-1.02, 2.17, 20.08], [-1.41, 6.37, 20.1], [-0.2, 2.68, 21.51], [-1.39, 5.42, 21.55], [1.59, 5.08, 21.55], [0.0, 4.39, 21.56], [1.38, 1.96, 21.56], [4.81, 4.4, 21.56], [5.2, 0.23, 21.56], [4.0, 3.92, 23.04], [5.16, 1.18, 23.02], [2.21, 1.5, 23.04], [3.78, 2.2, 23.06], [2.42, 4.62, 23.0], [-1.04, 2.22, 22.95], [-1.39, 6.37, 22.98], [-0.11, 2.69, 24.3], [-1.45, 5.46, 24.47], [1.67, 5.15, 24.49], [0.01, 4.4, 24.5], [1.35, 1.89, 24.48], [4.78, 4.41, 24.49], [5.26, 0.28, 24.46], [5.64, 3.27, 36.31], [3.74, 4.35, 35.42], [3.73, 2.16, 34.8], [3.73, 4.36, 33.23], [3.74, 2.16, 32.5], [5.63, 3.26, 31.78], [3.73, 2.17, 30.24], [5.63, 3.22, 29.59], [3.73, 4.31, 28.86], [5.69, 3.15, 27.34], [3.8, 4.35, 26.49], [3.74, 2.19, 26.26], [1.84, 3.27, 36.31], [-0.06, 4.35, 35.42], [-0.07, 2.16, 34.8], [-0.06, 4.36, 33.23], [-0.06, 2.16, 32.5], [1.83, 3.26, 31.78], [-0.06, 2.15, 30.25], [1.82, 3.22, 29.57], [-0.09, 4.32, 29.06], [1.81, 3.25, 27.3], [-0.06, 4.52, 26.84], [-0.78, 2.4, 25.65], [3.74, 6.56, 36.31], [5.63, 1.06, 35.42], [1.83, 5.45, 34.8], [5.63, 1.07, 33.23], [1.84, 5.45, 32.5], [3.73, 6.55, 31.78], [1.85, 5.46, 30.3], [3.73, 6.57, 29.53], [5.61, 1.1, 28.91], [-0.09, 0.09, 27.13], [5.52, 0.96, 26.55], [1.68, 5.58, 27.88], [-0.06, 6.56, 36.31], [1.84, 1.06, 35.42], [-1.97, 5.45, 34.8], [1.83, 1.07, 33.23], [-1.96, 5.45, 32.5], [-0.06, 6.55, 31.78], [-1.98, 5.46, 30.28], [3.77, -0.02, 29.61], [1.84, 1.11, 28.83], [3.68, 0.09, 27.33], [1.89, 1.07, 26.52], [-1.99, 5.49, 27.66]], "largest_force_eV_per_A": 0.079}, "notes_on_the_results": {"warnings": ["The joined cell has rearranged, moving an atom of H in DyH₂ by 2.0 Å, and another search could end elsewhere."]}, "run_times": ["structure search with the learned potential PET-MAD and D3 (139 atoms): 407 s on 16 vCPUs (Intel Xeon).", "r²SCAN+rVV10 potentials and edges of a bulk crystal in our DFT code (14 atoms): 7 s on 16 vCPUs (AMD EPYC).", "HSE06 band edges of a bulk crystal in our DFT code (14 atoms): 12 s on 16 vCPUs (AMD EPYC).", "r²SCAN+rVV10 relaxation of a slab in our DFT code, 3 runs (48 to 139 atoms): 56 to 303 s each on 16 vCPUs (AMD EPYC).", "r²SCAN+rVV10 single point of a slab in our DFT code, 3 runs (48 to 139 atoms): 18 to 178 s each on 16 vCPUs (AMD EPYC)."]}